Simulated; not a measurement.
{"formula": "FrK2CoO2", "space_group": "I4/mmm", "property": "magnetic ground state among collinear orders", "method": {"name": "r²SCAN", "program": "dft", "known_error": "On insulators without a U in our tests, it told rightly whether a magnet has a net moment or is an antiferromagnet in 124 of 135, missed measured ordered moments by 0.4 μB on average, and gave an order to 9 of 22 that really have none."}, "notes": ["The moments are spins alone, and a site's is that within a sphere whose radius is about 0.4 of its atom's shortest bond.", "The values with spin–orbit coupling rest on a further run, with no atom moved and the spins started along c. All the others leave it out.", "Nearly all the compounds of Fr from which the hull is built are copies of like elements' compounds, so a missing competing phase is likelier than usual."], "caution": "Some of these results are doubtful; see the notes after them.", "values": {"magnetic_order": "antiferromagnetic", "kind_of_order_is_decided_in_this_method": true, "net_moment_μB_per_formula_unit": 0.0, "site_moments_μB": {"Co": [1.69, -1.69], "O": [0.16, -0.16]}, "with_spin_orbit": {"sizes_of_spin_moments_μB": {"Co": 1.68, "O": 0.16}}, "without_it_on_the_same_k_points": {"sizes_of_spin_moments_μB": {"Co": 1.69, "O": 0.16}}, "list_of_orders": [{"order": "the ground state's order (spins opposed in half of the Co–Co pairs at 5.25 Å and half at 6.22 Å)", "energy_meV_per_magnetic_atom": -4.8}, {"order": "spins opposed in all of the Co–Co pairs at 5.25 Å and half at 6.22 Å", "energy_meV_per_magnetic_atom": -4.6}, {"order": "spins opposed in none of the Co–Co pairs at 5.25 Å and all at 6.22 Å", "energy_meV_per_magnetic_atom": -0.7}, {"order": "parallel spins", "energy_meV_per_magnetic_atom": 0}]}, "structure": {"cell": {"a": 5.252, "c": 9.967}, "sites": [["Fr", "2a", 0, 0, 0], ["K", "4d", 0, 0.5, 0.25], ["Co", "2b", 0, 0, 0.5], ["O", "4e", 0, 0, 0.3249]], "relaxed_in": "r²SCAN", "starting_structure": "a guess, made by putting other elements into another crystal's structure, with its cell estimated from like compounds, by learned potentials and a fit to DFT's volumes"}, "ground_state": {"method": "r²SCAN", "program": "dft", "energy_above_hull_meV_per_atom": 0}, "notes_on_the_results": {"notes": ["By their coarse meshes of k-points, the list's energies can be several meV off.", "Spins are opposed in half of the Co–Co pairs at 5.25 Å and in half at 6.22 Å. The spins form alternating (101) layers, 4.6 Å apart.", "This is the lowest state found from five collinear starts. The list's distances and energies, per Co, are from rougher runs with fewer k-points, on the structure relaxed from parallel spins. With the full k-points, and relaxed only where that promised a gain, this state lies 4.7 meV per Co below parallel spins. Relaxing this order promised next to no gain, so its structure is the one to which the parallel start relaxed. In rougher runs, whose k-points may differ, another magnetic order lies only 0.2 meV per Co above the one that is given, and has a gap in r²SCAN that is about 0.3 eV wider. The list leaves out the state without moments, which lies at +1617.", "Without a U, the gap in r²SCAN of a compound with moments on an open d shell can be several times too narrow."]}}